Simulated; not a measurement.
{"series": "Diffusion of Re along interfaces of Rh (fcc)", "what_changes": "the liner or cap", "about": "These values are gathered from the members' own records, and the series may have further members that aren't given here. A pair of members is compared in the methods that have both. The methods disagree on it if two put it in opposite orders, each by more than any stated margin, and it's otherwise too close to tell if one is within that margin. Signs are counted likewise. A percentage is null where the mean size is within the margin. Agreement between methods doesn't show that they're right.", "quantities": [{"quantity": "activation energy in the easiest direction, in eV", "methods_and_checks": ["r²SCAN forms and saddles in the DFT code, from a learned potential's search, with the other methods as single points on those structures, scaled to their own lattices. They're at 0 K, with one defect in a small periodic cell. Each activation energy counts from the lowest state in its own cell, so an interface that binds the mover can have a higher one than the crystal and still carry more. H, B, C, N and O were made to travel only as interstitials. Guests weren't tried inside the liner or cap. This sort missed its lab check, of activation energies along wires' interfaces. Differences between liners or caps were off by 0.39 eV, or 128% of their measured size. Real liners and caps are often amorphous, and ours are crystals."], "members": [{"member": "coincidence interface of Rh(111) with O-terminated α-quartz SiO2(0001)", "note": "For Re in place of Rh, with one Rh vacancy, at the interface: the final single point at its highest point along [-101] is magnetic, which lowers it by 0.06 eV in r²SCAN, and it wasn't relaxed in that state.", "r²SCAN": 3.39, "PBEsol": 3.72, "RPBE": 3.3}, {"member": "coincidence interface of Rh(111) with Ti-terminated TiN(111)", "note": "For Re in place of Rh, with one Rh vacancy, at the interface: the host can rebuild around it into a structure that is 0.64 eV lower in r²SCAN, at the relaxations' settings. That was set aside, so its forms here are only metastable, and a route through rebuilt ones might have a lower top. For Re in place of Rh, with one Rh vacancy, at the interface: the final single point at its highest point along [-101] is magnetic, which lowers it by 0.06 eV in r²SCAN, and it wasn't relaxed in that state.", "r²SCAN": 4.06, "PBEsol": 4.4, "RPBE": 3.84}, {"member": "coincidence interface of Rh(111) with β-Si3N4(0001)", "r²SCAN": 3.55, "PBEsol": 3.82, "RPBE": 3.37}], "agreement": {"margin": 0.05, "all methods": {"on_each_member's_sign": {"agree": 3, "disagree": 0}, "on_each_pair's_order": {"agree": 3, "disagree": 0}}, "PBEsol against r²SCAN": {"on_each_member's_sign": {"agree": 3, "disagree": 0}, "on_each_pair's_order": {"agree": 3, "disagree": 0}, "mean_difference": 0.313, "mean_absolute_difference_as_percent_of_the_mean_size": 8.5, "mean_absolute_difference_in_changes_between_members_as_percent_of_their_mean_size": 10.4}, "RPBE against r²SCAN": {"on_each_member's_sign": {"agree": 3, "disagree": 0}, "on_each_pair's_order": {"agree": 3, "disagree": 0}, "mean_difference": -0.163, "mean_absolute_difference_as_percent_of_the_mean_size": 4.5, "mean_absolute_difference_in_changes_between_members_as_percent_of_their_mean_size": 19.4}}}, {"quantity": "segregation energy of the lowest state, in eV (negative where it's bound)", "methods_and_checks": ["r²SCAN forms and saddles in the DFT code, from a learned potential's search, with the other methods as single points on those structures, scaled to their own lattices. They're at 0 K, with one defect in a small periodic cell. Each activation energy counts from the lowest state in its own cell, so an interface that binds the mover can have a higher one than the crystal and still carry more. H, B, C, N and O were made to travel only as interstitials. Guests weren't tried inside the liner or cap. This sort missed its lab check, of activation energies along wires' interfaces. Differences between liners or caps were off by 0.39 eV, or 128% of their measured size. Real liners and caps are often amorphous, and ours are crystals."], "members": [{"member": "coincidence interface of Rh(111) with O-terminated α-quartz SiO2(0001)", "note": "For Re in place of Rh, with one Rh vacancy, at the interface: the final single point at its highest point along [-101] is magnetic, which lowers it by 0.06 eV in r²SCAN, and it wasn't relaxed in that state. For Re in place of Rh, with one Rh vacancy, in the perfect crystal: the final single point at its highest point in any direction is magnetic, which lowers it by 0.09 eV in r²SCAN, and it wasn't relaxed in that state.", "r²SCAN": -0.73, "PBEsol": -0.79, "RPBE": -0.99}, {"member": "coincidence interface of Rh(111) with Ti-terminated TiN(111)", "note": "For Re in place of Rh, with one Rh vacancy, at the interface: the host can rebuild around it into a structure that is 0.64 eV lower in r²SCAN, at the relaxations' settings. That was set aside, so its forms here are only metastable, and a route through rebuilt ones might have a lower top. For Re in place of Rh, with one Rh vacancy, at the interface: the final single point at its highest point along [-101] is magnetic, which lowers it by 0.06 eV in r²SCAN, and it wasn't relaxed in that state. For Re in place of Rh, with one Rh vacancy, in the perfect crystal: the final single point at its highest point in any direction is magnetic, which lowers it by 0.09 eV in r²SCAN, and it wasn't relaxed in that state.", "r²SCAN": 0.24, "PBEsol": 0.18, "RPBE": 0.2}, {"member": "coincidence interface of Rh(111) with β-Si3N4(0001)", "note": "For Re in place of Rh, with one Rh vacancy, in the perfect crystal: the final single point at its highest point in any direction is magnetic, which lowers it by 0.09 eV in r²SCAN, and it wasn't relaxed in that state.", "r²SCAN": -0.18, "PBEsol": -0.19, "RPBE": -0.18}], "agreement": {"margin": 0.05, "all methods": {"on_each_member's_sign": {"agree": 3, "disagree": 0}, "on_each_pair's_order": {"agree": 3, "disagree": 0}}, "PBEsol against r²SCAN": {"on_each_member's_sign": {"agree": 3, "disagree": 0}, "on_each_pair's_order": {"agree": 3, "disagree": 0}, "mean_difference": -0.0433, "mean_absolute_difference_as_percent_of_the_mean_size": 11.3, "mean_absolute_difference_in_changes_between_members_as_percent_of_their_mean_size": 5.2}, "RPBE against r²SCAN": {"on_each_member's_sign": {"agree": 3, "disagree": 0}, "on_each_pair's_order": {"agree": 3, "disagree": 0}, "mean_difference": -0.1, "mean_absolute_difference_as_percent_of_the_mean_size": 26.1, "mean_absolute_difference_in_changes_between_members_as_percent_of_their_mean_size": 26.8}}}, {"quantity": "activation energy in the easiest direction less the perfect crystal's, in eV", "methods_and_checks": ["r²SCAN forms and saddles in the DFT code, from a learned potential's search, with the other methods as single points on those structures, scaled to their own lattices. They're at 0 K, with one defect in a small periodic cell. Each activation energy counts from the lowest state in its own cell, so an interface that binds the mover can have a higher one than the crystal and still carry more. H, B, C, N and O were made to travel only as interstitials. Guests weren't tried inside the liner or cap. This sort missed its lab check, of activation energies along wires' interfaces. Differences between liners or caps were off by 0.39 eV, or 128% of their measured size. Real liners and caps are often amorphous, and ours are crystals."], "members": [{"member": "coincidence interface of Rh(111) with O-terminated α-quartz SiO2(0001)", "note": "For Re in place of Rh, with one Rh vacancy, at the interface: the final single point at its highest point along [-101] is magnetic, which lowers it by 0.06 eV in r²SCAN, and it wasn't relaxed in that state. For Re in place of Rh, with one Rh vacancy, in the perfect crystal: the final single point at its highest point in any direction is magnetic, which lowers it by 0.09 eV in r²SCAN, and it wasn't relaxed in that state.", "r²SCAN": -1.05, "PBEsol": -1.11, "RPBE": -0.9}, {"member": "coincidence interface of Rh(111) with Ti-terminated TiN(111)", "note": "For Re in place of Rh, with one Rh vacancy, at the interface: the host can rebuild around it into a structure that is 0.64 eV lower in r²SCAN, at the relaxations' settings. That was set aside, so its forms here are only metastable, and a route through rebuilt ones might have a lower top. For Re in place of Rh, with one Rh vacancy, at the interface: the final single point at its highest point along [-101] is magnetic, which lowers it by 0.06 eV in r²SCAN, and it wasn't relaxed in that state. For Re in place of Rh, with one Rh vacancy, in the perfect crystal: the final single point at its highest point in any direction is magnetic, which lowers it by 0.09 eV in r²SCAN, and it wasn't relaxed in that state.", "r²SCAN": -0.38, "PBEsol": -0.43, "RPBE": -0.36}, {"member": "coincidence interface of Rh(111) with β-Si3N4(0001)", "note": "For Re in place of Rh, with one Rh vacancy, in the perfect crystal: the final single point at its highest point in any direction is magnetic, which lowers it by 0.09 eV in r²SCAN, and it wasn't relaxed in that state.", "r²SCAN": -0.88, "PBEsol": -1.01, "RPBE": -0.83}], "agreement": {"margin": 0.05, "all methods": {"on_each_member's_sign": {"agree": 3, "disagree": 0}, "on_each_pair's_order": {"agree": 3, "disagree": 0}}, "PBEsol against r²SCAN": {"on_each_member's_sign": {"agree": 3, "disagree": 0}, "on_each_pair's_order": {"agree": 3, "disagree": 0}, "mean_difference": -0.08, "mean_absolute_difference_as_percent_of_the_mean_size": 10.4, "mean_absolute_difference_in_changes_between_members_as_percent_of_their_mean_size": 11.9}, "RPBE against r²SCAN": {"on_each_member's_sign": {"agree": 3, "disagree": 0}, "on_each_pair's_order": {"agree": 3, "disagree": 0}, "mean_difference": 0.0733, "mean_absolute_difference_as_percent_of_the_mean_size": 9.5, "mean_absolute_difference_in_changes_between_members_as_percent_of_their_mean_size": 19.4}}}, {"quantity": "activation energy of that mover's dilute flux in the easiest direction less the perfect crystal's, in eV (with the segregation energy counted)", "methods_and_checks": ["r²SCAN forms and saddles in the DFT code, from a learned potential's search, with the other methods as single points on those structures, scaled to their own lattices. They're at 0 K, with one defect in a small periodic cell. Each activation energy counts from the lowest state in its own cell, so an interface that binds the mover can have a higher one than the crystal and still carry more. H, B, C, N and O were made to travel only as interstitials. Guests weren't tried inside the liner or cap. This sort missed its lab check, of activation energies along wires' interfaces. Differences between liners or caps were off by 0.39 eV, or 128% of their measured size. Real liners and caps are often amorphous, and ours are crystals."], "members": [{"member": "coincidence interface of Rh(111) with O-terminated α-quartz SiO2(0001)", "note": "For Re in place of Rh, with one Rh vacancy, at the interface: the final single point at its highest point along [-101] is magnetic, which lowers it by 0.06 eV in r²SCAN, and it wasn't relaxed in that state. For Re in place of Rh, with one Rh vacancy, in the perfect crystal: the final single point at its highest point in any direction is magnetic, which lowers it by 0.09 eV in r²SCAN, and it wasn't relaxed in that state.", "r²SCAN": -1.77, "PBEsol": -1.91, "RPBE": -1.89}, {"member": "coincidence interface of Rh(111) with Ti-terminated TiN(111)", "note": "For Re in place of Rh, with one Rh vacancy, at the interface: the host can rebuild around it into a structure that is 0.64 eV lower in r²SCAN, at the relaxations' settings. That was set aside, so its forms here are only metastable, and a route through rebuilt ones might have a lower top. For Re in place of Rh, with one Rh vacancy, at the interface: the final single point at its highest point along [-101] is magnetic, which lowers it by 0.06 eV in r²SCAN, and it wasn't relaxed in that state. For Re in place of Rh, with one Rh vacancy, in the perfect crystal: the final single point at its highest point in any direction is magnetic, which lowers it by 0.09 eV in r²SCAN, and it wasn't relaxed in that state.", "r²SCAN": -0.14, "PBEsol": -0.25, "RPBE": -0.16}, {"member": "coincidence interface of Rh(111) with β-Si3N4(0001)", "note": "For Re in place of Rh, with one Rh vacancy, in the perfect crystal: the final single point at its highest point in any direction is magnetic, which lowers it by 0.09 eV in r²SCAN, and it wasn't relaxed in that state.", "r²SCAN": -1.06, "PBEsol": -1.2, "RPBE": -1.01}], "agreement": {"margin": 0.05, "all methods": {"on_each_member's_sign": {"agree": 3, "disagree": 0}, "on_each_pair's_order": {"agree": 3, "disagree": 0}}, "PBEsol against r²SCAN": {"on_each_member's_sign": {"agree": 3, "disagree": 0}, "on_each_pair's_order": {"agree": 3, "disagree": 0}, "mean_difference": -0.13, "mean_absolute_difference_as_percent_of_the_mean_size": 13.1, "mean_absolute_difference_in_changes_between_members_as_percent_of_their_mean_size": 1.8}, "RPBE against r²SCAN": {"on_each_member's_sign": {"agree": 3, "disagree": 0}, "on_each_pair's_order": {"agree": 3, "disagree": 0}, "mean_difference": -0.03, "mean_absolute_difference_as_percent_of_the_mean_size": 6.4, "mean_absolute_difference_in_changes_between_members_as_percent_of_their_mean_size": 10.4}}}]}